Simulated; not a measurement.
{"material": "Im-3m W(110) on F-43m InP(110)", "family": "metals on semiconductors and insulators", "design": {"substrate": "InP", "film": "W", "fit": 1}, "method": "One abrupt interface between two stoichiometric slabs in vacuum, at 0 K, with the film strained to the substrate. Indices are on the axes of each space group's standard setting. Each crystal was relaxed beforehand in r²SCAN+rVV10 in VASP. The learned potential PET-MAD ranked its faces and endings, and with D3 chose the arrangement, and but for magnetic metals and some other magnets set the film's thinning and inner displacements and each slab's far face, which DFT holds as they are. r²SCAN+rVV10 in our DFT code (PAW, 480 eV, dipole correction) relaxed up to 6 Å on each side of the interface, and the same atoms of each slab alone, for up to three pairs of endings. The values are those of the pair with the highest work of separation less the cost of its two cuts, which is the potential's less what the bare slabs gain in DFT. Band edges are those of the unstrained bulk crystals in HSE06, plus any spin–orbit shift from r²SCAN in VASP, lined up by the atoms' potentials in each slab's middle, and followed to the interface along any field there.", "check_against_measurements": {"summary": "The barriers were compared with published measurements on 249 pairs, whatever face was measured and with a pair's two barriers related by its measured gap, and were 0.45 eV off for electrons and 0.53 for holes (root mean square), with the largest misses on wide gaps. Their differences between two substrates under one metal beat predicting none, though for electrons only narrowly without the gaps of over 5 eV, but those between two metals on one substrate didn't: they were 0.44 eV off against 0.38, though 70% of those measured at 0.2 eV or more had the right sign. The works were compared with those of 62 pairs, mostly from liquid drops on ceramics or glass and then raised by 28% (the median by which the solid metals' calculated surface energies exceed their liquids' measured surface tensions), and were 0.76 J/m² too high on average, most of all on nitrides, SiC and diamond, and their differences were worse than predicting none (1.04 against 0.54 J/m²). The dipole is unchecked. Where two metals' barriers were calculated to differ by 0.65 eV or more, the measured difference was typically a third of that, so a ranking of metals is the calculation's, and may not hold in real contacts. The 25 electron barriers that were calculated at 0.6 eV or less, with 1.5 eV or more for holes, were 0.5 eV too low on average. About a fifth of the library was added after this comparison: most of its magnets, ordered alloys and semimetals, every crystal of over 24 atoms, and those with Pr, Nd or a noble gas. Eleven electron barriers with those metals, seven of them Cr's, were then 0.77 eV off, or 0.43 without Cr on BN, which was 2.2 eV too low. Three more were stopped unfinished.", "properties": {"electron barrier": {"bar": "missed, with an error in a change of substrate of 0.63 eV, against a bar of 0.40 and 1.31 for predicting no change", "least_change_taken_as_resolved": "0.65 eV"}, "hole barrier": {"bar": "missed, with an error in a change of substrate of 0.80 eV, against a bar of 0.40 and 1.71 for predicting no change", "least_change_taken_as_resolved": "0.8 eV"}}, "failed": {"a barrier's change between two metals on one substrate": "an error of 0.44 eV, against a bar of 0.40 and 0.38 for predicting no change", "work of separation": "an error in a change of 1.04 J/m², against a bar of 0.45 and 0.54 for predicting no change"}}, "warnings": ["Nothing tests how far the two crystals would react in time, or whether this interface could be grown. Other faces, endings or oxygen contents can give very different values."], "caution": "Some of these results are doubtful; see the notes after them.", "substrate": {"formula": "InP", "space_group": "F-43m", "lattice_lengths_A": [5.886, 5.886, 5.886], "face": "(110)", "cells_in_the_ending": 1, "outer_planes_before_relaxing": "InP, InP at 2.1 Å", "on_the_relaxed_bare_face": "each element's outermost atom lies at a depth of 0.0 Å for P and 0.7 Å for In", "hse06_gap_eV": 1.38, "r2scan_rvv10_gap_without_spin_orbit_coupling_eV": 1.06, "spin_orbit_coupling_included": true, "bare_ionisation_energy_eV": 5.61, "bare_electron_affinity_eV": 4.23}, "film": {"formula": "W", "space_group": "Im-3m", "lattice_lengths_A": [3.159, 3.159, 3.159], "face": "(110)", "cells_in_the_ending": 1, "outer_planes_before_relaxing": "W, W at 2.2 Å", "note": "The lattice lengths are the unstrained crystal's, and the bare levels the strained film's.", "bare_work_function_eV": 4.93}, "fit": "14 cells of W(110) on 4 of InP(110), with [1-13] along [1-1-1], in 98.0 Å² and 172 atoms; the film is strained by +4.4% and −5.0% in the plane and +0.6% along its normal", "values": {"electron_barrier_eV": 0.18, "hole_barrier_eV": 1.2, "work_of_separation_J_per_m2": 2.71, "shortest_distance_across_A": 2.39, "interface_dipole_eV": 0.51}, "standard_errors": {"electron_barrier_eV": 0.2, "hole_barrier_eV": 0.2, "interface_dipole_eV": 0.2}, "definitions": {"electron_barrier_eV": "The substrate's conduction edge less the Fermi level.", "hole_barrier_eV": "The Fermi level less the substrate's valence edge.", "work_of_separation_J_per_m2": "The energy to part the interface into two relaxed slabs, with the film still strained.", "shortest_distance_across_A": "The shortest distance between an atom of the substrate and one of the film.", "interface_dipole_eV": "How far joining raises the film's levels against the substrate's, from where a common vacuum level puts them.", "standard_errors": "Rough allowances for tied endings, a field in a slab, charge in r²SCAN's bands or a semimetal's gap on the k-mesh. They aren't statistical, and leave out the method's own error."}, "search": ["the learned potential PET-MAD, with D3's dispersion, relaxed 32 placings, and has a work of separation of 2.69 J/m² for this one", "InP ends, before relaxing and in one cell of its face, in InP, InP at 2.1 Å"], "other_endings": [], "bonding": "shortest distance across 2.39 Å (W–P, the film's atom first); contacts within 1.17 times their covalent radii and 0.7 Å of both atoms' shortest: W–P 12.2 per nm² at 2.39–2.53 Å, W–In 12.2 per nm² at 2.73–3.19 Å", "structure": {"cell_A": [[8.324, 5.886, 0.0], [-8.324, 5.886, 0.0], [0.0, 0.0, 48.0]], "symbols": "In P In P In P In P In P In P In P In P In P In P In P In P In P In P In P In P In P In P In P In P In P In P In P In P In P In P In P In P In P In P In P In P In P In P In P In P In P In P In P In P In P In P In P In P W W W W W W W W W W W W W W W W W W W W W W W W W W W W W W W W W W W W W W W W W W W W W W W W W W W W W W W W W W W W W W W W W W W W W W W W W W W W W W W W W W W W", "substrate_atoms": 88, "positions_from_the_learned_potential_A": [[-4.16, 5.47, 7.46], [-2.08, 10.12, 6.8], [-2.08, 8.82, 9.02], [-4.16, 7.35, 9.12], [-4.16, 5.87, 11.21], [-2.08, 10.27, 11.15], [-2.08, 8.83, 13.26], [-4.16, 7.36, 13.26], [-4.16, 5.89, 15.34], [-2.08, 10.3, 15.34], [-2.08, 8.83, 17.42], [-4.16, 7.36, 17.42], [-4.16, 5.89, 19.5], [-2.08, 10.3, 19.5], [-2.08, 8.83, 21.58], [-4.16, 7.36, 21.58], [-4.1, 5.77, 23.53], [-2.09, 10.25, 23.74], [-2.13, 8.71, 25.81], [-4.21, 7.26, 25.53], [-4.7, 6.14, 27.69], [-2.38, 9.65, 28.19], [-0.0, 11.35, 7.46], [2.08, 4.23, 6.8], [2.08, 2.93, 9.02], [0.0, 1.47, 9.12], [0.0, 11.75, 11.21], [2.08, 4.38, 11.15], [2.08, 2.94, 13.26], [0.0, 1.47, 13.26], [0.0, 0.0, 15.34], [2.08, 4.41, 15.34], [2.08, 2.94, 17.42], [0.0, 1.47, 17.42], [0.0, 0.0, 19.5], [2.08, 4.41, 19.5], [2.08, 2.94, 21.58], [0.0, 1.47, 21.58], [8.25, 5.93, 23.66], [2.09, 4.43, 23.71], [2.08, 2.89, 25.73], [-0.07, 1.48, 25.79], [-0.1, 11.65, 27.76], [2.52, 3.29, 28.24], [-0.0, 5.47, 7.46], [2.08, 10.12, 6.8], [2.08, 8.82, 9.02], [0.0, 7.35, 9.12], [0.0, 5.87, 11.21], [2.08, 10.27, 11.15], [2.08, 8.83, 13.26], [0.0, 7.36, 13.26], [0.0, 5.89, 15.34], [2.08, 10.3, 15.34], [2.08, 8.83, 17.42], [0.0, 7.36, 17.42], [0.0, 5.89, 19.5], [2.08, 10.3, 19.5], [2.08, 8.83, 21.58], [0.0, 7.36, 21.58], [-0.02, 5.84, 23.59], [-6.29, 4.5, 23.61], [2.08, 8.88, 25.62], [0.02, 7.37, 25.58], [0.68, 6.31, 27.76], [1.94, 9.35, 28.19], [4.16, 5.47, 7.46], [-2.08, 4.23, 6.8], [-2.08, 2.93, 9.02], [4.16, 7.35, 9.12], [4.16, 5.87, 11.21], [-2.08, 4.38, 11.15], [-2.08, 2.94, 13.26], [4.16, 7.36, 13.26], [4.16, 5.89, 15.34], [-2.08, 4.41, 15.34], [-2.08, 2.94, 17.42], [4.16, 7.36, 17.42], [4.16, 5.89, 19.5], [-2.08, 4.41, 19.5], [-2.08, 2.94, 21.58], [4.16, 7.36, 21.58], [4.2, 5.88, 23.65], [-2.04, 4.32, 23.76], [-2.04, 3.16, 26.12], [4.25, 7.52, 25.61], [3.79, 6.45, 27.79], [-2.07, 4.93, 28.18], [5.61, 4.46, 41.2], [-1.23, 10.56, 39.03], [5.6, 4.47, 36.79], [-1.23, 10.56, 34.53], [5.6, 4.46, 32.28], [-1.21, 10.59, 30.11], [-3.9, 7.83, 41.2], [-2.42, 8.04, 39.03], [-3.91, 7.83, 36.79], [-2.42, 8.04, 34.53], [-3.9, 7.84, 32.29], [-2.41, 8.05, 30.06], [3.83, 6.57, 41.2], [5.31, 6.78, 39.03], [3.82, 6.57, 36.79], [5.3, 6.77, 34.54], [3.83, 6.55, 32.28], [5.35, 6.83, 30.12], [2.64, 4.04, 41.2], [4.12, 4.26, 39.03], [2.63, 4.05, 36.79], [4.12, 4.26, 34.53], [2.64, 4.04, 32.27], [4.14, 4.29, 29.87], [1.45, 1.52, 41.2], [-5.39, 7.62, 39.03], [1.44, 1.52, 36.79], [-5.39, 7.62, 34.54], [1.46, 1.54, 32.32], [-5.38, 7.6, 30.05], [0.26, 10.77, 41.2], [-6.58, 5.1, 39.03], [0.25, 10.77, 36.79], [-6.58, 5.09, 34.54], [0.28, 10.77, 32.31], [-6.56, 5.16, 29.99], [2.04, 8.67, 41.2], [3.53, 8.88, 39.03], [2.04, 8.67, 36.79], [3.52, 8.87, 34.53], [2.03, 8.68, 32.25], [3.53, 8.84, 30.02], [0.86, 6.15, 41.2], [2.34, 6.36, 39.03], [0.85, 6.15, 36.79], [2.34, 6.36, 34.53], [0.84, 6.15, 32.31], [2.3, 6.35, 30.1], [-0.33, 3.62, 41.2], [1.15, 3.84, 39.03], [-0.34, 3.63, 36.79], [1.15, 3.84, 34.54], [-0.35, 3.64, 32.34], [1.12, 3.86, 30.09], [-1.52, 1.1, 41.2], [-0.04, 1.31, 39.03], [-1.53, 1.1, 36.79], [-0.04, 1.31, 34.55], [-1.52, 1.1, 32.33], [-0.04, 1.36, 30.18], [-0.93, 8.25, 41.2], [0.55, 8.46, 39.03], [-0.94, 8.25, 36.79], [0.55, 8.46, 34.53], [-0.94, 8.25, 32.29], [0.54, 8.44, 30.03], [-2.12, 5.73, 41.2], [-0.64, 5.94, 39.03], [-2.13, 5.73, 36.79], [-0.64, 5.94, 34.55], [-2.13, 5.71, 32.33], [-0.69, 5.93, 30.08], [-3.31, 3.2, 41.2], [-1.82, 3.41, 39.03], [-3.31, 3.21, 36.79], [-1.83, 3.41, 34.54], [-3.32, 3.2, 32.31], [-1.82, 3.37, 30.09], [-5.09, 5.31, 41.2], [-3.61, 5.52, 39.03], [-5.1, 5.31, 36.79], [-3.62, 5.52, 34.55], [-5.1, 5.3, 32.3], [-3.57, 5.5, 30.11]], "relaxed_positions_A": [[-4.16, 5.47, 7.46], [-2.08, 10.12, 6.8], [-2.08, 8.82, 9.02], [-4.16, 7.35, 9.12], [-4.16, 5.87, 11.21], [-2.08, 10.27, 11.15], [-2.08, 8.83, 13.26], [-4.16, 7.36, 13.26], [-4.16, 5.89, 15.34], [-2.08, 10.3, 15.34], [-2.08, 8.83, 17.42], [-4.16, 7.36, 17.42], [-4.16, 5.89, 19.5], [-2.08, 10.3, 19.5], [-2.08, 8.83, 21.58], [-4.16, 7.36, 21.58], [-4.08, 5.74, 23.53], [-2.09, 10.25, 23.73], [-2.14, 8.72, 25.83], [-4.2, 7.25, 25.51], [-4.68, 6.22, 27.71], [-2.39, 9.69, 28.19], [-0.0, 11.35, 7.46], [2.08, 4.23, 6.8], [2.08, 2.93, 9.02], [0.0, 1.47, 9.12], [0.0, 11.75, 11.21], [2.08, 4.38, 11.15], [2.08, 2.94, 13.26], [0.0, 1.47, 13.26], [0.0, 0.0, 15.34], [2.08, 4.41, 15.34], [2.08, 2.94, 17.42], [0.0, 1.47, 17.42], [0.0, 0.0, 19.5], [2.08, 4.41, 19.5], [2.08, 2.94, 21.58], [0.0, 1.47, 21.58], [8.25, 5.92, 23.67], [2.09, 4.43, 23.7], [2.08, 2.87, 25.73], [-0.06, 1.45, 25.8], [0.03, 11.62, 27.77], [2.53, 3.3, 28.25], [-0.0, 5.47, 7.46], [2.08, 10.12, 6.8], [2.08, 8.82, 9.02], [0.0, 7.35, 9.12], [0.0, 5.87, 11.21], [2.08, 10.27, 11.15], [2.08, 8.83, 13.26], [0.0, 7.36, 13.26], [0.0, 5.89, 15.34], [2.08, 10.3, 15.34], [2.08, 8.83, 17.42], [0.0, 7.36, 17.42], [0.0, 5.89, 19.5], [2.08, 10.3, 19.5], [2.08, 8.83, 21.58], [0.0, 7.36, 21.58], [-0.03, 5.83, 23.6], [-6.28, 4.49, 23.61], [2.1, 8.84, 25.61], [0.01, 7.37, 25.6], [0.7, 6.33, 27.76], [1.91, 9.36, 28.19], [4.16, 5.47, 7.46], [-2.08, 4.23, 6.8], [-2.08, 2.93, 9.02], [4.16, 7.35, 9.12], [4.16, 5.87, 11.21], [-2.08, 4.38, 11.15], [-2.08, 2.94, 13.26], [4.16, 7.36, 13.26], [4.16, 5.89, 15.34], [-2.08, 4.41, 15.34], [-2.08, 2.94, 17.42], [4.16, 7.36, 17.42], [4.16, 5.89, 19.5], [-2.08, 4.41, 19.5], [-2.08, 2.94, 21.58], [4.16, 7.36, 21.58], [4.21, 5.89, 23.66], [-2.03, 4.29, 23.76], [-2.0, 3.16, 26.2], [4.29, 7.52, 25.62], [3.75, 6.42, 27.77], [-2.04, 4.96, 28.2], [5.6, 4.47, 41.2], [-1.24, 10.57, 39.03], [5.59, 4.47, 36.79], [-1.24, 10.57, 34.54], [5.59, 4.47, 32.29], [-1.24, 10.58, 30.14], [-3.91, 7.83, 41.2], [-2.43, 8.04, 39.03], [-3.92, 7.84, 36.79], [-2.43, 8.05, 34.54], [-3.92, 7.86, 32.28], [-2.41, 8.06, 30.06], [3.82, 6.57, 41.2], [5.3, 6.78, 39.03], [3.81, 6.57, 36.79], [5.29, 6.78, 34.55], [3.82, 6.57, 32.27], [5.32, 6.85, 30.12], [2.63, 4.05, 41.2], [4.11, 4.26, 39.03], [2.62, 4.05, 36.79], [4.11, 4.27, 34.53], [2.62, 4.05, 32.26], [4.14, 4.28, 29.91], [1.44, 1.53, 41.2], [-5.4, 7.62, 39.03], [1.43, 1.53, 36.79], [-5.4, 7.63, 34.54], [1.43, 1.55, 32.31], [-5.39, 7.57, 30.05], [0.25, 10.78, 41.2], [-6.59, 5.1, 39.03], [0.24, 10.78, 36.79], [-6.59, 5.1, 34.54], [0.27, 10.76, 32.31], [-6.58, 5.14, 30.04], [2.04, 8.67, 41.2], [3.52, 8.88, 39.03], [2.03, 8.68, 36.79], [3.51, 8.88, 34.53], [2.03, 8.67, 32.26], [3.53, 8.87, 30.03], [0.85, 6.15, 41.2], [2.33, 6.36, 39.03], [0.84, 6.15, 36.79], [2.33, 6.36, 34.53], [0.83, 6.16, 32.31], [2.3, 6.36, 30.08], [-0.34, 3.63, 41.2], [1.14, 3.84, 39.03], [-0.35, 3.63, 36.79], [1.14, 3.85, 34.54], [-0.37, 3.65, 32.34], [1.12, 3.83, 30.11], [-1.53, 1.11, 41.2], [-0.05, 1.32, 39.03], [-1.54, 1.11, 36.79], [-0.05, 1.31, 34.56], [-1.53, 1.1, 32.33], [-0.06, 1.35, 30.19], [-0.94, 8.25, 41.2], [0.54, 8.46, 39.03], [-0.95, 8.26, 36.79], [0.54, 8.47, 34.54], [-0.95, 8.25, 32.3], [0.53, 8.43, 30.06], [-2.13, 5.73, 41.2], [-0.64, 5.94, 39.03], [-2.13, 5.73, 36.79], [-0.65, 5.95, 34.56], [-2.14, 5.74, 32.32], [-0.68, 5.94, 30.1], [-3.32, 3.21, 41.2], [-1.83, 3.42, 39.03], [-3.32, 3.21, 36.79], [-1.84, 3.42, 34.55], [-3.32, 3.21, 32.31], [-1.84, 3.36, 30.1], [-5.1, 5.31, 41.2], [-3.62, 5.52, 39.03], [-5.11, 5.31, 36.79], [-3.63, 5.53, 34.55], [-5.11, 5.31, 32.29], [-3.58, 5.51, 30.11]], "largest_force_eV_per_A": 0.06}, "notes_on_the_results": {"known_limit": "Against measurements of liquid metals on crystals with a gap, this method's works of separation did worse than predicting no change. They are those of ideal, clean faces, and can be many times the measured ones, above all on diamond, SiC and nitrides. Our DFT code often warns that a k-mesh, which is shifted off Γ, lacks the crystal's symmetry. For 107 bulk crystals with that warning, the HSE06 gaps were within 0.1 eV of VASP's. Its effect on the slabs is untested. ", "warnings": ["The Fermi level has reached r²SCAN's own conduction band, whose carriers hold it back, so the barriers are less sure. The edges are read just behind the relaxed atoms.", "The joined cell has rearranged, moving an atom of P in InP by 1.3 Å, and another search could end elsewhere.", "The crystals have begun to react or mix, and the values include that. These atoms have lost at least half of their shortest bonds to their own crystal, and are bonded to the other: 1 In of InP (from P to W)."]}, "run_times": ["structure search with the learned potential PET-MAD and D3 (172 atoms): 196 s on 16 vCPUs (AMD EPYC).", "r²SCAN+rVV10 potentials and edges of a bulk crystal in our DFT code (2 atoms): 13 s on 16 vCPUs (Intel Xeon).", "HSE06 band edges of a bulk crystal in our DFT code (2 atoms): 19 s on 16 vCPUs (Intel Xeon).", "r²SCAN+rVV10 relaxation of a slab in our DFT code, 3 runs (84 to 172 atoms): 84 to 717 s each on 16 vCPUs (AMD EPYC, Intel Xeon).", "r²SCAN+rVV10 single point of a slab in our DFT code (172 atoms): 341 s on 60 vCPUs (Intel Xeon).", "r²SCAN+rVV10 single point of a slab in our DFT code, 2 runs (84 to 88 atoms): 124 to 161 s each on 16 vCPUs (Intel Xeon)."]}